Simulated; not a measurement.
{"property": "local vibrational modes of a defect", "host": "α-Al₂O₃", "formula": "Al2O3", "defect": "C on a site of Al paired with Ga on a site of Al", "symbol": "C_Al–Ga_Al", "charge": "+2", "space_group_of_the_host": "R-3c", "series": ["Local modes of C on a site of Al paired with another defect, in α-Al₂O₃", "Local modes of C_Al–Ga_Al in α-Al₂O₃, by charge", "Local modes of C_Al–Ga_Al(+2) across hosts"], "method": "Every value is calculated by DFT, and not measured, in the plane-wave PAW program VASP 6.6.1, and is in the meta-GGA r²SCAN unless it's under another method's name. The cell has 80 sites, on the lattice of r²SCAN in our DFT code, with one mean-value k-point, a cutoff of 500 eV and the PAW files Al, C_GW_new, Ga_d_GW and O_GW_new. Its charge has a uniform background, and its forces no correction for that. Each run began with a rough one in PBEsol, from neutral atoms, whose mismatch in charge can set off a BRMIX warning there. The form and spin that it starts from were the lowest at this charge in HSE06, in a search of many sites, shapes and spins in our DFT code, on an earlier build, in which this charge is stable for some Fermi levels. That leaves out states whose carrier spreads into the host's bands. Such a search misses a lower form in about 4% of cases. r²SCAN relaxed that start, and moved the light atom (C#1) by ±0.02 Å along three axes. The other force constants began as the perfect supercell's in r²SCAN, with guessed springs for new bonds. Those that a local mode needs were then calculated, by further moves along it, until at least 95% of it lay along calculated moves. That analysis is by our own code. To compare methods, the screened hybrid HSE06 and the GGAs PBEsol and RPBE were each set to relax the defect in that cell, and to move it there along the highest of those modes, up to three (only the highest of a degenerate set), allowing for a small change in their shape. All keep that one lattice. Each method's own would change its values. There is no dispersion term, spin–orbit coupling, temperature or zero-point expansion of the lattice.", "lab_check": "For modes of heavier atoms, r²SCAN passed a check against 45 measured lines in semiconductors, with none in an oxide. It found no mode for one. Its harmonic values of the rest were 2.0% off on average and 9% at worst, and its changes between defects in one host were 8% off, with the right sign in 269 of the 270 that were over 3%. HSE06 was about 2% off, and PBEsol and RPBE 3 to 4% too low. Over both H and heavier atoms, 45 isotope shifts were 4.6% off. Most of the measured lines were read in abstracts, reviews and tables, and no mode in a gap of the host's bands was among them.", "known_error": "In 95 defects in oxides, nitrides and other crystals with wide gaps, a cell of about twice this size changed local modes by 0.5% on average and 2.6% at most, but for one that relaxed otherwise. A 2×2×2 k-mesh changed those of about 120 defects by 0.2% on average and 3% at most. Harder PAW files at 950 eV changed 115 defects' modes by 0.5% on average and 7% at most. Moving every atom changed three defects' by at most 0.2%. A mode near a band's edge can count as local in one cell and not in another, and one can be missed if it's weakly localised, above all in a gap, or if it lies mostly on a displaced neighbour. Under 1,000 cm⁻¹ HSE06's values, which come from its forces, are now and then rough. ", "definitions": "A local mode here lies outside the perfect crystal's phonon bands (over 1% above their top, or in a gap and 2.5% clear of them), and has at least 30% of its kinetic energy on the light atoms and their neighbours. The defect's other atoms may have modes of their own, which are given apart, and only where they were calculated and lie over 2% above the bands. The point group is that of the atoms within about 3 Å of the defect, to 0.05 Å. Modes that it makes degenerate are given as one, at their mean, since the cell's shape and its k-points can split them, and can lower the point group too. Wavenumbers are harmonic unless they're called anharmonic, and are for each element's commonest isotope. Whether a mode shows in infrared absorption or Raman scattering isn't calculated. A light atom's force constants and own wavenumbers are with every other atom held, along its three principal axes, and aren't lines of a spectrum. Its quartiles are those of the wavenumbers among which its kinetic energy along that axis is shared once all atoms move. Inside the host's bands these are rough, since they rest mostly on the perfect crystal's force constants, and are no sharp lines. A small v is a vacancy.", "notes": ["In r²SCAN an empty level lies only 0.21 eV above a filled one of the same spin, which can soften its modes too much.", "PBEsol has no values, as by our test it relaxed to another structure, or put the unpaired electrons elsewhere.", "RPBE has no values, as its electrons didn't keep one state with a gap."], "structure_in_r²SCAN": {"shape": "One Ga lies on a 6-fold site of Al, with 6 O at 1.82 to 2.32 Å. One C lies 0.83 Å from a 6-fold site of Al, with 3 O at 1.29 to 1.30 Å. Those two atoms are 3.08 Å apart.", "point_group": "C1", "atoms_Å": {"C#1": "0.000 0.000 0.000", "O#2": "0.647 1.114 0.058", "O#3": "0.646 -1.128 -0.009", "O#4": "-1.302 -0.005 0.002", "Ga#5": "-0.078 2.715 -1.463", "O#6": "-1.463 -2.731 -4.294", "O#7": "-0.850 -1.363 -2.372"}, "largest_force_left_eV/Å": 0.008}, "electrons_in_r²SCAN": {"net_spin_μB": 1, "moments_in_the_atoms'_spheres_μB": {"O#6": 0.19, "O#7": 0.52}, "least_gap_within_one_spin_at_the_k_point_eV": 0.21, "energies_of_other_net_spins_above_it_unrelaxed_eV": {"3 μB": 4.88}}, "top_of_the_host's_phonon_bands_in_r²SCAN": "877 cm⁻¹, from the force constants of a perfect cell of 190 sites. Those lack the long-range field of the longest longitudinal optical waves, which may lie higher, or in a gap. Without that field a gap among the optical bands can also close, and a mode in it then isn't listed.", "local_modes": [{"r²SCAN_wavenumber_cm⁻¹": 1413, "degeneracy": 1, "lies": "61% above the host's phonon bands", "shares_of_its_kinetic_energy": {"C#1": 0.75, "O#2": 0.16, "O#3": 0.05, "O#4": 0.02}, "moves_for_a_longest_of_1": {"C#1": "-0.40 -0.92 -0.04", "O#2": "0.21 0.34 0.02", "O#3": "-0.04 0.22 0.00", "O#4": "0.12 0.07 0.01"}, "changes_of_bonds_with_those_moves": {"C#1–O#2": 1.39, "C#1–O#3": -0.8, "C#1–O#4": -0.52}, "direction_of_C#1's_move": "88° from the c axis", "isotopes_in_r²SCAN": [{"change": "¹³C in place of ¹²C at C#1", "wavenumber_cm⁻¹": 1372, "shift_cm⁻¹": -41.4}, {"change": "¹⁸O in place of ¹⁶O at O#2", "wavenumber_cm⁻¹": 1402, "shift_cm⁻¹": -11.8}], "by_method_cm⁻¹": {"r²SCAN": 1413, "HSE06": 1462}, "methods'_range_as_%_of_their_mean": 3.4}, {"r²SCAN_wavenumber_cm⁻¹": 1383, "degeneracy": 1, "lies": "58% above the host's phonon bands", "shares_of_its_kinetic_energy": {"C#1": 0.75, "O#4": 0.12, "O#3": 0.1}, "moves_for_a_longest_of_1": {"C#1": "0.92 -0.40 0.00", "O#2": "-0.11 -0.01 -0.01", "O#3": "-0.19 0.25 0.01", "O#4": "-0.34 0.05 0.00"}, "changes_of_bonds_with_those_moves": {"C#1–O#2": -0.17, "C#1–O#3": -1.11, "C#1–O#4": 1.25}, "direction_of_C#1's_move": "90° from the c axis", "isotopes_in_r²SCAN": [{"change": "¹³C in place of ¹²C at C#1", "wavenumber_cm⁻¹": 1343, "shift_cm⁻¹": -40.4}], "by_method_cm⁻¹": {"r²SCAN": 1383, "HSE06": 1425}, "methods'_range_as_%_of_their_mean": 3.0}, {"r²SCAN_wavenumber_cm⁻¹": 1048, "degeneracy": 1, "lies": "20% above the host's phonon bands", "motion": "It's mostly a motion of other atoms, with under a tenth of its kinetic energy on C#1.", "shares_of_its_kinetic_energy": {"O#3": 0.34, "O#4": 0.34, "O#2": 0.32}, "moves_for_a_longest_of_1": {"C#1": "0.06 0.05 -0.04", "O#2": "0.50 0.83 0.06", "O#3": "0.46 -0.89 0.02", "O#4": "-1.00 0.01 0.02"}, "changes_of_bonds_with_those_moves": {"C#1–O#2": 0.9, "C#1–O#3": 1.02, "C#1–O#4": 1.06}, "by_method_cm⁻¹": {"r²SCAN": 1048, "HSE06": 1078}, "methods'_range_as_%_of_their_mean": 2.8}], "light_atoms_in_r²SCAN": [{"atom": "C#1", "neighbours_Å": {"O#2": 1.29, "O#3": 1.3, "O#4": 1.302}, "principal_axes": [{"axis": "-0.41 -0.91 -0.04", "force_constant_eV/Å²": 68.4, "own_wavenumber_cm⁻¹": 1245, "quartiles_cm⁻¹": [1410, 1410, 1410]}, {"axis": "-0.91 0.41 0.00", "force_constant_eV/Å²": 65.3, "own_wavenumber_cm⁻¹": 1216, "quartiles_cm⁻¹": [860, 1380, 1380]}, {"axis": "-0.01 -0.04 1.00", "force_constant_eV/Å²": 23.2, "own_wavenumber_cm⁻¹": 726, "quartiles_cm⁻¹": [600, 820, 830]}]}], "bonds_by_method_Å": {"mean from C#1 to O#2, O#3 and O#4": {"r²SCAN": 1.297, "HSE06": 1.291}}, "host_crystal": {"primitive_cell_Å": ["-4.7596 0.0000 0.0000", "2.3798 -4.1219 0.0000", "-2.3798 1.3740 4.3321"], "supercell_matrices": {"80 sites": [[-2, -2, 0], [-2, 0, 0], [0, 0, -2]]}}, "run_times": ["r²SCAN relaxation, force constants and local modes, in VASP, in the small cell (80 atoms): 3,295 s on 16 vCPUs (AMD EPYC).", "HSE06 relaxation and displacements, in VASP, in the small cell (80 atoms): 2,739 s on 32 vCPUs (AMD EPYC).", "PBEsol relaxation and displacements, in VASP, in the small cell (80 atoms): 1,233 s on 16 vCPUs (AMD EPYC).", "RPBE relaxation and displacements, in VASP, in the small cell (80 atoms): 1,071 s on 16 vCPUs (AMD EPYC).", "r²SCAN single point at another spin, in VASP, in the small cell (80 atoms): 141 s on 16 vCPUs (AMD EPYC)."]}